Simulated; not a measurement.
{"material": "P6₃/mmc Ti₃Al(0001) on P312 SrGeTeO₆(0001)", "family": "metals on semiconductors and insulators", "design": {"substrate": "SrGeTeO6", "film": "Ti3Al", "fit": 1}, "method": "One abrupt interface between two stoichiometric slabs in vacuum, at 0 K, with the film strained to the substrate. Indices are on the axes of each space group's standard setting. Each crystal was relaxed beforehand in r²SCAN+rVV10 in VASP. The learned potential PET-MAD ranked its faces and endings, and with D3 chose the arrangement, and but for magnetic metals and some other magnets set the film's thinning and inner displacements and each slab's far face, which DFT holds as they are. r²SCAN+rVV10 in our DFT code (PAW, 480 eV, dipole correction) relaxed up to 6 Å on each side of the interface, and the same atoms of each slab alone, for up to three pairs of endings. The values are those of the pair with the highest work of separation less the cost of its two cuts, which is the potential's less what the bare slabs gain in DFT. Band edges are those of the unstrained bulk crystals in HSE06, plus any spin–orbit shift from r²SCAN in VASP, lined up by the atoms' potentials in each slab's middle, and followed to the interface along any field there.", "check_against_measurements": {"summary": "The barriers were compared with published measurements on 249 pairs, whatever face was measured and with a pair's two barriers related by its measured gap, and were 0.45 eV off for electrons and 0.53 for holes (root mean square), with the largest misses on wide gaps. Their differences between two substrates under one metal beat predicting none, though for electrons only narrowly without the gaps of over 5 eV, but those between two metals on one substrate didn't: they were 0.44 eV off against 0.38, though 70% of those measured at 0.2 eV or more had the right sign. The works were compared with those of 62 pairs, mostly from liquid drops on ceramics or glass and then raised by 28% (the median by which the solid metals' calculated surface energies exceed their liquids' measured surface tensions), and were 0.76 J/m² too high on average, most of all on nitrides, SiC and diamond, and their differences were worse than predicting none (1.04 against 0.54 J/m²). The dipole is unchecked. Where two metals' barriers were calculated to differ by 0.65 eV or more, the measured difference was typically a third of that, so a ranking of metals is the calculation's, and may not hold in real contacts. The 25 electron barriers that were calculated at 0.6 eV or less, with 1.5 eV or more for holes, were 0.5 eV too low on average. About a fifth of the library was added after this comparison: most of its magnets, ordered alloys and semimetals, every crystal of over 24 atoms, and those with Pr, Nd or a noble gas. Eleven electron barriers with those metals, seven of them Cr's, were then 0.77 eV off, or 0.43 without Cr on BN, which was 2.2 eV too low. Three more were stopped unfinished.", "properties": {"electron barrier": {"bar": "missed, with an error in a change of substrate of 0.63 eV, against a bar of 0.40 and 1.31 for predicting no change", "least_change_taken_as_resolved": "0.65 eV"}, "hole barrier": {"bar": "missed, with an error in a change of substrate of 0.80 eV, against a bar of 0.40 and 1.71 for predicting no change", "least_change_taken_as_resolved": "0.8 eV"}}, "failed": {"a barrier's change between two metals on one substrate": "an error of 0.44 eV, against a bar of 0.40 and 0.38 for predicting no change", "work of separation": "an error in a change of 1.04 J/m², against a bar of 0.45 and 0.54 for predicting no change"}}, "known_limit": "Against measurements of liquid metals on crystals with a gap, this method's works of separation did worse than predicting no change. They are those of ideal, clean faces, and can be many times the measured ones, above all on diamond, SiC and nitrides.", "warnings": ["Nothing tests how far the two crystals would react in time, or whether this interface could be grown. Other faces, endings or oxygen contents can give very different values."], "caution": "Some of these results are doubtful; see the notes after them.", "substrate": {"formula": "SrGeTeO6", "space_group": "P312", "lattice_lengths_A": [5.067, 5.067, 5.397], "face": "(0001)", "cells_in_the_ending": 2, "outer_planes_before_relaxing": "Sr, O₆ at 1.6 Å, Ge₂Te₂ at 2.7 Å", "on_the_relaxed_bare_face": "each element's outermost atom lies at a depth of 0.0 Å for Sr, 1.1 Å for O, 2.2 Å for Te and 2.2 Å for Ge", "hse06_gap_eV": 5.25, "r2scan_rvv10_gap_without_spin_orbit_coupling_eV": 4.07, "spin_orbit_coupling_included": true, "bare_ionisation_energy_eV": 5.62, "bare_electron_affinity_eV": 0.37}, "film": {"formula": "Ti3Al", "space_group": "P6_3/mmc", "lattice_lengths_A": [5.74, 5.74, 4.624], "face": "(0001)", "cells_in_the_ending": 1, "outer_planes_before_relaxing": "Ti₃Al, Ti₃Al at 2.3 Å", "on_the_relaxed_bare_face": "each element's outermost atom lies at a depth of 0.0 Å for Al and 0.1 Å for Ti", "note": "The lattice lengths are the unstrained crystal's, and the bare levels the strained film's.", "bare_work_function_eV": 4.28}, "fit": "3 cells of Ti₃Al(0001) on 4 of SrGeTeO₆(0001), with [01-10] along [11-20], in 88.9 Å² and 204 atoms; the film is strained by +1.9% and +1.9% in the plane and −0.9% along its normal", "values": {"electron_barrier_eV": 2.58, "hole_barrier_eV": 2.67, "work_of_separation_J_per_m2": 0.39, "shortest_distance_across_A": 3.03, "interface_dipole_eV": 1.33}, "standard_errors": {}, "definitions": {"electron_barrier_eV": "The substrate's conduction edge less the Fermi level.", "hole_barrier_eV": "The Fermi level less the substrate's valence edge.", "work_of_separation_J_per_m2": "The energy to part the interface into two relaxed slabs, with the film still strained.", "shortest_distance_across_A": "The shortest distance between an atom of the substrate and one of the film.", "interface_dipole_eV": "How far joining raises the film's levels against the substrate's, from where a common vacuum level puts them."}, "search": ["the learned potential PET-MAD, with D3's dispersion, relaxed 32 placings, and has a work of separation of 0.47 J/m² for this one", "SrGeTeO₆(0001) is made neutral by a partly filled outer plane, and ends, before relaxing and in 2 cells of its face, in Sr, O₆ at 1.6 Å, Ge₂Te₂ at 2.7 Å", "Ti₃Al ends, before relaxing and in one cell of its face, in Ti₃Al, Ti₃Al at 2.3 Å"], "other_endings": [], "bonding": "shortest distance across 3.03 Å (Al–Sr, the film's atom first); contacts within 1.17 times their covalent radii and 0.7 Å of both atoms' shortest: Al–Sr 1.1 per nm² at 3.03 Å, Ti–Sr 1.1 per nm² at 3.09 Å", "structure": {"cell_A": [[-10.134, 0.0, 0.0], [5.067, -8.777, 0.0], [0.0, 0.0, 46.08]], "symbols": "Sr O O O O O O Ge Te Ge Te O O O O O O Sr Sr O O O O O O Ge Te Ge Te O O O O O O Sr Sr O O O O O O Ge Te Ge Te O O O O O O Sr Sr O O O O O O Ge Te Ge Te O O O O O O Sr Sr O O O O O O Ge Te Ge Te O O O O O O Sr Sr O O O O O O Ge Te Ge Te O O O O O O Sr Sr O O O O O O Ge Te Ge Te O O O O O O Sr Sr O O O O O O Ge Te Ge Te O O O O O O Sr Ti Ti Ti Al Ti Ti Ti Al Ti Ti Ti Al Ti Ti Ti Al Ti Ti Ti Al Ti Ti Ti Al Ti Ti Ti Al Ti Ti Ti Al Ti Ti Ti Al Ti Ti Ti Al Ti Ti Ti Al Ti Ti Ti Al Ti Ti Ti Al Ti Ti Ti Al Ti Ti Ti Al", "substrate_atoms": 144, "positions_from_the_learned_potential_A": [[-7.54, -4.41, 6.77], [-1.53, -6.02, 7.98], [0.65, -4.41, 8.0], [-1.53, -2.66, 7.94], [-6.58, -6.14, 7.92], [-4.59, -4.42, 7.89], [-4.14, -7.07, 7.97], [-2.54, -1.5, 9.02], [-0.03, -2.95, 9.08], [-5.05, -5.81, 9.06], [-2.5, -7.29, 9.01], [-0.98, -1.65, 10.14], [-0.6, -4.44, 10.14], [-3.45, -2.76, 10.12], [-3.5, -6.03, 10.1], [-5.7, -4.38, 10.11], [-6.01, -7.08, 10.12], [-7.6, -4.38, 11.76], [-2.53, -4.4, 11.76], [-1.56, -6.05, 13.38], [0.6, -4.4, 13.38], [-1.58, -2.71, 13.38], [-6.63, -6.05, 13.38], [-4.46, -4.4, 13.38], [-4.11, -7.1, 13.38], [-2.53, -1.46, 14.46], [0.0, -2.93, 14.46], [-5.07, -5.85, 14.46], [-2.53, -7.31, 14.46], [-0.98, -1.66, 15.53], [-0.6, -4.4, 15.53], [-3.49, -2.71, 15.53], [-3.51, -6.05, 15.53], [-5.67, -4.4, 15.53], [-6.02, -7.1, 15.53], [2.53, -4.39, 17.16], [-2.53, -4.39, 17.16], [-1.56, -6.05, 18.78], [0.6, -4.4, 18.78], [-1.58, -2.71, 18.78], [-6.63, -6.05, 18.78], [-4.46, -4.4, 18.78], [-4.11, -7.1, 18.78], [-2.53, -1.46, 19.85], [0.0, -2.93, 19.85], [-5.07, -5.85, 19.85], [-2.53, -7.31, 19.85], [-0.98, -1.66, 20.93], [-0.6, -4.4, 20.93], [-3.49, -2.71, 20.93], [-3.51, -6.05, 20.93], [-5.67, -4.4, 20.93], [-6.02, -7.1, 20.93], [2.53, -4.39, 22.54], [-2.53, -4.39, 22.54], [-1.56, -6.04, 24.18], [0.64, -4.4, 24.21], [-1.57, -2.74, 24.2], [3.47, -6.01, 24.19], [-4.46, -4.43, 24.14], [-4.16, -7.11, 24.16], [-2.49, -1.47, 25.23], [0.04, -2.9, 25.31], [-5.13, -5.85, 25.28], [-2.58, -7.31, 25.23], [-1.04, -1.74, 26.4], [-0.55, -4.41, 26.35], [-3.55, -2.64, 26.33], [-3.56, -6.04, 26.3], [-5.65, -4.4, 26.34], [-6.0, -7.11, 26.35], [-2.54, -4.34, 27.52], [-10.08, -0.02, 6.77], [-4.07, -1.63, 7.98], [-1.89, -0.03, 8.0], [1.0, -7.05, 7.94], [-9.12, -1.75, 7.92], [-7.13, -0.03, 7.89], [-6.67, -2.68, 7.97], [-0.01, -5.89, 9.02], [2.51, -7.33, 9.08], [-7.58, -1.42, 9.06], [-5.03, -2.91, 9.01], [1.56, -6.03, 10.14], [-3.13, -0.05, 10.14], [-0.92, -7.15, 10.12], [-6.03, -1.64, 10.1], [-3.17, -8.77, 10.11], [-8.54, -2.69, 10.12], [-5.07, -8.77, 11.76], [-5.07, -0.01, 11.76], [-4.09, -1.66, 13.38], [-1.93, -0.01, 13.38], [0.95, -7.1, 13.38], [-9.16, -1.66, 13.38], [-7.0, -0.01, 13.38], [-6.65, -2.71, 13.38], [0.0, -5.85, 14.46], [2.53, -7.31, 14.46], [-7.6, -1.46, 14.46], [-5.07, -2.93, 14.46], [1.56, -6.05, 15.53], [-3.14, -0.01, 15.53], [-0.95, -7.1, 15.53], [-6.04, -1.66, 15.53], [-8.21, -0.01, 15.53], [-8.55, -2.71, 15.53], [0.0, 0.0, 17.16], [-5.07, 0.0, 17.16], [-4.09, -1.66, 18.78], [-1.93, -0.01, 18.78], [0.95, -7.1, 18.78], [-9.16, -1.66, 18.78], [-7.0, -0.01, 18.78], [-6.65, -2.71, 18.78], [0.0, -5.85, 19.85], [2.53, -7.31, 19.85], [-7.6, -1.46, 19.85], [-5.07, -2.93, 19.85], [1.56, -6.05, 20.93], [-3.14, -0.01, 20.93], [-0.95, -7.1, 20.93], [-6.04, -1.66, 20.93], [-8.21, -0.01, 20.93], [-8.55, -2.71, 20.93], [-0.02, -0.01, 22.54], [-5.06, -0.0, 22.54], [-4.09, -1.66, 24.17], [-1.93, -0.01, 24.18], [0.92, -7.15, 24.24], [-9.17, -1.6, 24.21], [-6.95, -0.01, 24.21], [-6.69, -2.69, 24.14], [0.02, -5.83, 25.26], [2.56, -7.31, 25.31], [-7.63, -1.46, 25.29], [-5.11, -2.96, 25.2], [1.48, -6.18, 26.44], [-3.05, -0.07, 26.35], [-1.07, -6.91, 26.4], [-6.07, -1.71, 26.32], [-3.05, -8.77, 26.4], [-8.51, -2.7, 26.36], [-0.03, -8.71, 27.38], [0.06, -5.73, 39.2], [2.43, -4.37, 39.21], [2.43, -7.1, 39.21], [-0.04, -2.81, 39.31], [-8.51, -2.81, 37.01], [-0.87, -4.25, 37.01], [-0.87, -1.36, 37.01], [1.65, -5.73, 36.95], [-0.0, -5.73, 34.69], [2.48, -4.3, 34.69], [2.47, -7.16, 34.69], [-0.04, -2.8, 34.69], [-8.48, -2.84, 32.32], [-0.8, -4.25, 32.44], [-0.86, -1.38, 32.33], [1.69, -5.74, 32.37], [0.03, -5.76, 30.17], [2.48, -4.37, 30.04], [2.5, -7.17, 30.14], [-0.07, -2.87, 30.02], [-5.0, -8.66, 39.2], [-2.64, -7.3, 39.21], [-7.7, -1.25, 39.21], [-5.11, -5.73, 39.31], [-3.44, -5.73, 37.01], [-5.94, -7.17, 37.01], [-5.94, -4.29, 37.01], [-3.42, -8.66, 36.95], [-5.07, -8.65, 34.69], [-2.59, -7.22, 34.69], [-7.66, -1.31, 34.69], [-5.11, -5.73, 34.69], [-3.47, -5.8, 32.44], [-5.92, -7.22, 32.33], [-5.93, -4.31, 32.33], [-3.43, -8.7, 32.38], [-5.02, -8.7, 30.05], [-2.59, -7.27, 30.18], [-7.67, -1.34, 30.14], [-5.04, -5.74, 30.03], [-5.0, -2.81, 39.2], [-2.64, -1.44, 39.21], [-2.63, -4.17, 39.21], [-0.04, -8.66, 39.31], [1.63, -8.66, 37.01], [-5.94, -1.32, 37.01], [-0.87, -7.22, 37.01], [-3.42, -2.81, 36.95], [-5.07, -2.8, 34.69], [-2.59, -1.37, 34.69], [-2.59, -4.24, 34.69], [-0.04, -8.66, 34.69], [1.66, -8.64, 32.42], [-5.98, -1.34, 32.43], [-0.9, -7.16, 32.41], [-3.44, -2.76, 32.49], [-5.01, -2.83, 30.22], [-2.61, -1.45, 30.2], [-2.56, -4.29, 30.53], [-0.03, -8.68, 30.36]], "relaxed_positions_A": [[-7.54, -4.41, 6.77], [-1.53, -6.02, 7.98], [0.65, -4.41, 8.0], [-1.53, -2.66, 7.94], [-6.58, -6.14, 7.92], [-4.59, -4.42, 7.89], [-4.14, -7.07, 7.97], [-2.54, -1.5, 9.02], [-0.03, -2.95, 9.08], [-5.05, -5.81, 9.06], [-2.5, -7.29, 9.01], [-0.98, -1.65, 10.14], [-0.6, -4.44, 10.14], [-3.45, -2.76, 10.12], [-3.5, -6.03, 10.1], [-5.7, -4.38, 10.11], [-6.01, -7.08, 10.12], [-7.6, -4.38, 11.76], [-2.53, -4.4, 11.76], [-1.56, -6.05, 13.38], [0.6, -4.4, 13.38], [-1.58, -2.71, 13.38], [-6.63, -6.05, 13.38], [-4.46, -4.4, 13.38], [-4.11, -7.1, 13.38], [-2.53, -1.46, 14.46], [0.0, -2.93, 14.46], [-5.07, -5.85, 14.46], [-2.53, -7.31, 14.46], [-0.98, -1.66, 15.53], [-0.6, -4.4, 15.53], [-3.49, -2.71, 15.53], [-3.51, -6.05, 15.53], [-5.67, -4.4, 15.53], [-6.02, -7.1, 15.53], [2.53, -4.39, 17.16], [-2.53, -4.39, 17.16], [-1.56, -6.05, 18.78], [0.6, -4.4, 18.78], [-1.58, -2.71, 18.78], [-6.63, -6.05, 18.78], [-4.46, -4.4, 18.78], [-4.11, -7.1, 18.78], [-2.53, -1.46, 19.85], [0.0, -2.93, 19.85], [-5.07, -5.85, 19.85], [-2.53, -7.31, 19.85], [-0.98, -1.66, 20.93], [-0.6, -4.4, 20.93], [-3.49, -2.71, 20.93], [-3.51, -6.05, 20.93], [-5.67, -4.4, 20.93], [-6.02, -7.1, 20.93], [2.53, -4.38, 22.54], [-2.53, -4.39, 22.54], [-1.56, -6.05, 24.16], [0.63, -4.39, 24.19], [-1.56, -2.73, 24.17], [3.47, -6.02, 24.18], [-4.47, -4.42, 24.14], [-4.16, -7.1, 24.15], [-2.49, -1.47, 25.22], [0.04, -2.89, 25.29], [-5.12, -5.85, 25.27], [-2.58, -7.31, 25.21], [-1.03, -1.74, 26.37], [-0.55, -4.4, 26.32], [-3.54, -2.64, 26.33], [-3.55, -6.04, 26.28], [-5.63, -4.39, 26.34], [-6.0, -7.1, 26.33], [-2.53, -4.36, 27.51], [-10.08, -0.02, 6.77], [-4.07, -1.63, 7.98], [-1.89, -0.03, 8.0], [1.0, -7.05, 7.94], [-9.12, -1.75, 7.92], [-7.13, -0.03, 7.89], [-6.67, -2.68, 7.97], [-0.01, -5.89, 9.02], [2.51, -7.33, 9.08], [-7.58, -1.42, 9.06], [-5.03, -2.91, 9.01], [1.56, -6.03, 10.14], [-3.13, -0.05, 10.14], [-0.92, -7.15, 10.12], [-6.03, -1.64, 10.1], [-3.17, -8.77, 10.11], [-8.54, -2.69, 10.12], [-5.07, -8.77, 11.76], [-5.07, -0.01, 11.76], [-4.09, -1.66, 13.38], [-1.93, -0.01, 13.38], [0.95, -7.1, 13.38], [-9.16, -1.66, 13.38], [-7.0, -0.01, 13.38], [-6.65, -2.71, 13.38], [0.0, -5.85, 14.46], [2.53, -7.31, 14.46], [-7.6, -1.46, 14.46], [-5.07, -2.93, 14.46], [1.56, -6.05, 15.53], [-3.14, -0.01, 15.53], [-0.95, -7.1, 15.53], [-6.04, -1.66, 15.53], [-8.21, -0.01, 15.53], [-8.55, -2.71, 15.53], [0.0, 0.0, 17.16], [-5.07, 0.0, 17.16], [-4.09, -1.66, 18.78], [-1.93, -0.01, 18.78], [0.95, -7.1, 18.78], [-9.16, -1.66, 18.78], [-7.0, -0.01, 18.78], [-6.65, -2.71, 18.78], [0.0, -5.85, 19.85], [2.53, -7.31, 19.85], [-7.6, -1.46, 19.85], [-5.07, -2.93, 19.85], [1.56, -6.05, 20.93], [-3.14, -0.01, 20.93], [-0.95, -7.1, 20.93], [-6.04, -1.66, 20.93], [-8.21, -0.01, 20.93], [-8.55, -2.71, 20.93], [-0.02, -0.0, 22.54], [-5.06, -0.0, 22.54], [-4.09, -1.66, 24.17], [-1.94, -0.01, 24.17], [0.93, -7.14, 24.23], [-9.16, -1.61, 24.18], [-6.96, -0.01, 24.19], [-6.67, -2.68, 24.14], [0.02, -5.83, 25.24], [2.56, -7.31, 25.3], [-7.63, -1.46, 25.28], [-5.1, -2.96, 25.2], [1.48, -6.17, 26.42], [-3.06, -0.06, 26.34], [-1.07, -6.91, 26.38], [-6.06, -1.71, 26.31], [-3.04, -8.77, 26.38], [-8.52, -2.7, 26.33], [-0.04, -8.7, 27.36], [0.07, -5.74, 39.29], [2.44, -4.38, 39.29], [2.44, -7.11, 39.29], [-0.04, -2.82, 39.4], [-8.5, -2.82, 37.1], [-0.87, -4.26, 37.1], [-0.86, -1.37, 37.1], [1.65, -5.74, 37.04], [0.0, -5.74, 34.78], [2.48, -4.31, 34.78], [2.48, -7.17, 34.78], [-0.03, -2.81, 34.78], [-8.48, -2.83, 32.4], [-0.79, -4.27, 32.53], [-0.85, -1.39, 32.4], [1.68, -5.75, 32.47], [0.01, -5.79, 30.25], [2.48, -4.41, 30.12], [2.5, -7.15, 30.23], [-0.08, -2.89, 30.16], [-5.0, -8.67, 39.29], [-2.63, -7.31, 39.29], [-7.7, -1.25, 39.29], [-5.11, -5.74, 39.4], [-3.44, -5.74, 37.1], [-5.93, -7.18, 37.1], [-5.93, -4.3, 37.1], [-3.41, -8.67, 37.04], [-5.06, -8.66, 34.78], [-2.58, -7.23, 34.78], [-7.65, -1.32, 34.78], [-5.1, -5.74, 34.78], [-3.47, -5.81, 32.52], [-5.93, -7.21, 32.41], [-5.93, -4.32, 32.4], [-3.42, -8.69, 32.48], [-4.98, -8.7, 30.14], [-2.55, -7.27, 30.26], [-7.69, -1.33, 30.23], [-5.01, -5.74, 30.15], [-5.0, -2.82, 39.29], [-2.63, -1.45, 39.29], [-2.63, -4.18, 39.29], [-0.04, -8.67, 39.4], [1.63, -8.67, 37.1], [-5.93, -1.33, 37.1], [-0.86, -7.23, 37.1], [-3.41, -2.82, 37.04], [-5.06, -2.81, 34.78], [-2.58, -1.38, 34.78], [-2.59, -4.25, 34.78], [-0.03, -8.67, 34.78], [1.67, -8.64, 32.48], [-5.97, -1.34, 32.49], [-0.89, -7.17, 32.5], [-3.43, -2.77, 32.58], [-4.97, -2.82, 30.31], [-2.64, -1.47, 30.3], [-2.57, -4.29, 30.6], [-0.03, -8.68, 30.38]], "largest_force_eV_per_A": 0.056}, "notes_on_the_results": {"warnings": ["SrGeTeO₆'s bare levels, and so the dipole, are those of its partly filled plane, and may be far from a real surface's. So may the line-up, where the crystals hardly bond."]}, "run_times": ["structure search with the learned potential PET-MAD and D3 (204 atoms): 707 s on 16 vCPUs (AMD EPYC).", "r²SCAN+rVV10 potentials and edges of a bulk crystal in our DFT code (9 atoms): 5 s on 16 vCPUs (AMD EPYC).", "HSE06 band edges of a bulk crystal in our DFT code (9 atoms): 10 s on 16 vCPUs (AMD EPYC).", "r²SCAN+rVV10 relaxation of a slab in our DFT code, 3 runs (60 to 204 atoms): 29 to 450 s each on 16 vCPUs (AMD EPYC, Intel Xeon).", "r²SCAN+rVV10 single point of a slab in our DFT code (204 atoms): 252 s on 60 vCPUs (AMD EPYC).", "r²SCAN+rVV10 single point of a slab in our DFT code, 2 runs (60 to 144 atoms): 50 to 163 s each on 16 vCPUs (AMD EPYC)."]}